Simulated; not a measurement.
{"formula": "LiCmP4O12", "space_group": "C2/c", "property": "orbital make-up of the electronic states", "method": {"name": "r²SCAN, with Löwdin's projections of the states", "program": "our DFT code", "known_error": "In our tests on 61 crystals, our DFT code and VASP agreed within 0.05 eV on a centre and 1 point on a share nine times in ten, but another choice of orbitals often changes a share by 10 to 60% of itself, and typically moves a centre by 0.1 eV, or by 0.3 for an early metal's d and 0.7 for a metal's p."}, "notes": ["Our DFT code projects the states on free atoms' orbitals, made orthogonal by Löwdin's method, and our own script averages over energy, so counts and shares are approximate.", "A shell's centre is the mean energy of the middle 80% of its filled states, over all its element's atoms, and its marks are the means around their 10% and 90% points. Its count includes its share of the bonds, so a formally empty shell has one too.", "Energies are from the valence-band top, and states are counted down to −12 eV. A shell may have gaps between its marks, so its centre is a mean and needn't be a level. Weight in a distant band can pull a mark far out, and the centre too.", "In reality the 5f states of Cm are much changed by spin–orbit coupling and by correlation, which are left out, so their figures are only a rough guide.", "The shares of the highest filled and the lowest empty state are means over any states that are degenerate with them. Those within 0.3 eV can differ, since a flatter band nearby can outweigh that state.", "The rest of the states lies in shells that aren't named, such as most elements' outer s, or in no orbital, as between the atoms. Most metals' empty p shells aren't projected on, so their neighbours' counts and shares take in part of that weight.", "The d shell of Cm is wide enough to take in part of the neighbours' states, so its weight in the filled states can be too high.", "The remaining notes are on the crystal's structure and ground state.", "Rough estimates, from structures that learned potentials relaxed, put some other structures of this formula higher, and DFT didn't calculate them.", "Nearly all the compounds of Cm from which the hull is built are copies of like elements' compounds, so a missing competing phase is likelier than usual.", "The gap in r²SCAN is typically 20 to 30% too narrow, by our tests.", "With spin–orbit coupling a gap in r²SCAN is usually too narrow, so it needn't be nearer the real one than the gap without.", "r²SCAN can choose the wrong magnetic order, or give one to a crystal that really has none."], "caution": "Some of these results are doubtful; see the notes after them.", "structure": {"cell": {"a": 16.47, "b": 7.062, "c": 9.761, "beta": 126.41}, "sites": [["Li", "4e", 0, 0.2029, 0.25], ["Cm", "4e", 0, 0.7006, 0.25], ["P", "8f", 0.1384, 0.0567, 0.6132], ["P", "8f", 0.1482, 0.3436, 0.1994], ["O", "8f", 0.0653, 0.0063, 0.4285], ["O", "8f", 0.073, 0.4044, 0.2291], ["O", "8f", 0.1147, 0.2199, 0.6803], ["O", "8f", 0.1303, 0.3863, 0.0345], ["O", "8f", 0.1593, 0.1194, 0.2319], ["O", "8f", 0.2442, 0.0849, 0.6433]], "relaxed_in": "r²SCAN", "starting_structure": "a guess, made by putting other elements into another crystal's structure, with its cell estimated from like compounds, by learned potentials and a fit to DFT's volumes"}, "values": {"filled_shells": {"Cm 6d": {"electrons_per_atom": 1.1, "centre_eV": -4.06, "lower_mark_eV": -6.4, "upper_mark_eV": -1.6}, "Cm 5f": {"electrons_per_atom": 7.1, "centre_eV": -0.36, "lower_mark_eV": -1.6, "upper_mark_eV": -0.1}, "P 3p": {"electrons_per_atom": 1.1, "centre_eV": -6.28, "lower_mark_eV": -10.5, "upper_mark_eV": -2.7}, "O 2p": {"electrons_per_atom": 5.0, "centre_eV": -3.43, "lower_mark_eV": -7.6, "upper_mark_eV": -1.3}}, "shares_within_0.3_eV_of_the_valence_band_top_percent": {"Cm 5f": 81, "O 2p": 17, "P 3p": 1, "the rest": 1}, "shares_within_0.3_eV_of_the_conduction_band_bottom_percent": {"Cm 5f": 97, "O 2p": 1, "Cm 6d": 1, "the rest": 1}, "shares_of_the_highest_filled_state_percent": {"Cm 5f": 73, "O 2p": 25, "P 3p": 1, "the rest": 1}, "shares_of_the_lowest_empty_state_percent": {"Cm 5f": 98, "the rest": 1}, "other_spins_edge_below_the_valence_band_top_eV": 0.95, "other_spins_edge_above_the_conduction_band_bottom_eV": 0.98, "top_and_bottom_have_opposite_spins": true}, "ground_state": {"method": "r²SCAN", "program": "our DFT code", "energy_above_hull_meV_per_atom": 0, "magnetic_order": "ferromagnetic", "kind_of_order_is_decided_in_this_method": false}, "notes_on_the_results": {"notes": ["What a shell has below the lowest energy that is counted, as in the 2s bands of N, O and F, is left out, so its count can be short. That limit may run through a band here, so the marks and centres of P 3p may depend on it.", "The remaining notes are on the crystal's structure and ground state.", "The magnetic order is undecided, since the lowest states are too close to rank with confidence.", "The gap depends on the order: in r²SCAN and on the same k-points, another state, with opposed spins and no net moment, has a gap that is 0.05 eV wider."]}, "run_times": {"this_property": ["Our DFT code, r²SCAN single point with density of states (36 atoms, 5×5×5 k-mesh, 10×10×10 k-mesh for the density of states, spin-polarised): 7.3 min on 16 vCPUs (Intel Xeon)."]}}